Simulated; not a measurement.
{"formula": "Sc7As3", "space_group": "P6_3mc", "property": "orbital make-up of the electronic states", "method": {"name": "r²SCAN, with Löwdin's projections of the states", "program": "our DFT code", "known_error": "In our tests on 61 crystals, our DFT code and VASP agreed within 0.05 eV on a centre and 1 point on a share nine times in ten, but another choice of orbitals often changes a share by 10 to 60% of itself, and typically moves a centre by 0.1 eV, or by 0.3 for an early metal's d and 0.7 for a metal's p."}, "notes": ["Our DFT code projects the states on free atoms' orbitals, made orthogonal by Löwdin's method, and our own script averages over energy, so counts and shares are approximate.", "A shell's centre is the mean energy of the middle 80% of its filled states, over all its element's atoms, and its marks are the means around their 10% and 90% points. Its count includes its share of the bonds, so a formally empty shell has one too.", "Energies are from the Fermi level, and states are counted down to −17 eV. A shell may have gaps between its marks, so its centre is a mean and needn't be a level. Weight in a distant band can pull a mark far out, and the centre too.", "Densities of states are of both spins, and are converged to about 5%, except beside narrow peaks and in dips. Those at the Fermi level are averaged over about 0.1 eV, so beside a steep edge they take in its tail.", "The rest of the states lies in shells that aren't named, such as most elements' outer s, or in no orbital, as between the atoms. Most metals' empty p shells aren't projected on, so their neighbours' counts and shares take in part of that weight.", "The d shell of Sc is wide enough to take in part of the neighbours' states, so its weight in the filled states and at the Fermi level can be too high."], "caution": "The crystal's structure or ground state is in some doubt; see the notes after the results.", "structure": {"cell": {"a": 9.162, "c": 5.772}, "sites": [["Sc", "2b", "1/3", "2/3", 0], ["Sc", "6c", 0.1242, 0.8758, 0.161], ["Sc", "6c", 0.4665, 0.5335, 0.4151], ["As", "6c", 0.1923, 0.8077, 0.7116]], "relaxed_in": "r²SCAN", "starting_structure": "a guess, made by putting other elements into another crystal's structure, and relaxing or resizing it with learned potentials"}, "values": {"filled_shells": {"Sc 3d": {"electrons_per_atom": 1.9, "centre_eV": -1.54, "lower_mark_eV": -5.3, "upper_mark_eV": -0.2}, "As 4s": {"electrons_per_atom": 1.6, "centre_eV": -11.69, "lower_mark_eV": -12.1, "upper_mark_eV": -10.3}, "As 4p": {"electrons_per_atom": 4.1, "centre_eV": -3.73, "lower_mark_eV": -5.0, "upper_mark_eV": -2.5}}, "states_at_the_fermi_level_per_eV_per_atom": 0.47, "mean_states_per_eV_per_atom_in_ranges_from_the_fermi_level": {"−1.5 to 0 eV": 0.73, "−0.3 to 0 eV": 0.72, "0 to 0.3 eV": 0.53, "0 to 1.5 eV": 0.99}, "shares_at_the_fermi_level_percent": {"Sc 3d": 89, "As 4p": 2, "the rest": 8}, "states_at_the_fermi_level_per_eV_per_atom_of_its_element": {"Sc 3d": 0.59, "As 4s": 0.003, "As 4p": 0.032}}, "ground_state": {"method": "r²SCAN", "program": "our DFT code", "energy_above_hull_meV_per_atom": 0, "magnetic_order": "ferromagnetic", "kind_of_order_is_decided_in_this_method": false}, "notes_on_the_results": {"notes": ["Within 1.5 eV of the Fermi level the density of states, per eV and atom and averaged over about 0.1 eV, is highest (1.41) at +0.70 eV. Within 1.5 eV of the Fermi level it is lowest (0.25) at −1.40 eV.", "The remaining notes are on the crystal's structure and ground state.", "The magnetic order is undecided, since the lowest states are too close to rank with confidence. DFT often gives a metal weak moments that the real one lacks, so this one's may not be real."]}, "run_times": {"this_property": ["Our DFT code, r²SCAN single point with density of states (20 atoms, 150 k-points, 972-point k-mesh for the density of states, spin-polarised): 6.9 min on 16 vCPUs (Intel Xeon)."]}}